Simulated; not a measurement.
{"formula": "K2PbTe3O12", "space_group": "R-3m", "property": "orbital make-up of the electronic states", "method": {"name": "r²SCAN, with Löwdin's projections of the states", "program": "our DFT code", "known_error": "In our tests on 61 crystals, our DFT code and VASP agreed within 0.05 eV on a centre and 1 point on a share nine times in ten, but another choice of orbitals often changes a share by 10 to 60% of itself, and typically moves a centre by 0.1 eV, or by 0.3 for an early metal's d and 0.7 for a metal's p."}, "notes": ["Our DFT code projects the states on free atoms' orbitals, made orthogonal by Löwdin's method, and our own script averages over energy, so counts and shares are approximate.", "A shell's centre is the mean energy of the middle 80% of its filled states, over all its element's atoms, and its marks are the means around their 10% and 90% points. Its count includes its share of the bonds, so a formally empty shell has one too.", "What a shell has below the lowest energy that is counted, as in the 2s bands of N, O and F, is left out, so its count can be short.", "Energies are from the valence-band top, and states are counted down to −12 eV, or −17 for K 3p, Pb 6s and Te 5s. A shell may have gaps between its marks, so its centre is a mean and needn't be a level. Weight in a distant band can pull a mark far out, and the centre too.", "The shares of the highest filled and the lowest empty state are means over any states that are degenerate with them. Those within 0.3 eV can differ, since a flatter band nearby can outweigh that state.", "The rest of the states lies in shells that aren't named, such as most elements' outer s, or in no orbital, as between the atoms. Most metals' empty p shells aren't projected on, so their neighbours' counts and shares take in part of that weight.", "These states are calculated without spin–orbit coupling, which would split Pb 6p and Te 5p.", "The remaining notes are on the crystal's structure and ground state.", "The gap in r²SCAN is typically 20 to 30% too narrow, by our tests."], "structure": {"cell": {"a": 7.268, "c": 17.802}, "sites": [["K", "6c", 0, 0, 0.3753], ["Pb", "3a", 0, 0, 0], ["Te", "9d", 0.5, 0, 0.5], ["O", "18h", 0.1317, 0.8683, 0.1817], ["O", "18h", 0.1474, 0.8526, 0.9382]], "relaxed_in": "r²SCAN", "starting_structure": "a guess, made by putting other elements into another crystal's structure, and relaxing or resizing it with learned potentials"}, "values": {"filled_shells": {"K 3p": {"electrons_per_atom": 6.0, "centre_eV": -11.47, "lower_mark_eV": -11.5, "upper_mark_eV": -11.4}, "Pb 6s": {"electrons_per_atom": 0.9, "centre_eV": -7.06, "lower_mark_eV": -9.4, "upper_mark_eV": -4.0}, "Pb 6p": {"electrons_per_atom": 0.9, "centre_eV": -3.77, "lower_mark_eV": -7.1, "upper_mark_eV": -1.6}, "Te 5s": {"electrons_per_atom": 0.7, "centre_eV": -9.75, "lower_mark_eV": -11.6, "upper_mark_eV": -5.7}, "Te 5p": {"electrons_per_atom": 1.2, "centre_eV": -5.64, "lower_mark_eV": -8.6, "upper_mark_eV": -3.1}, "O 2p": {"electrons_per_atom": 5.0, "centre_eV": -2.26, "lower_mark_eV": -6.3, "upper_mark_eV": -0.5}}, "shares_within_0.3_eV_of_the_valence_band_top_percent": {"O 2p": 98, "the rest": 1}, "shares_within_0.3_eV_of_the_conduction_band_bottom_percent": {"O 2p": 42, "Te 5s": 22, "Pb 6s": 12, "the rest": 23}, "shares_of_the_highest_filled_state_percent": {"O 2p": 98, "Pb 6p": 1, "the rest": 1}, "shares_of_the_lowest_empty_state_percent": {"O 2p": 41, "Te 5s": 22, "Pb 6s": 11, "the rest": 25}}, "ground_state": {"method": "r²SCAN", "program": "our DFT code", "energy_above_hull_meV_per_atom": 0, "magnetic_order": "none"}, "notes_on_the_results": {"notes": ["The highest energy at which K 3p holds most of the states is −11.41 eV, and the next band begins 0.25 eV above that."]}, "run_times": {"this_property": ["Our DFT code, r²SCAN single point with density of states (18 atoms, 5×5×5 k-mesh, 10×10×10 k-mesh for the density of states): 33 s on 16 vCPUs (Intel Xeon)."]}}